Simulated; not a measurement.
{"material": "F-43m GaP(110) on Ibam Ba₂ZnBi₂(011)", "family": "junctions of semiconductors and insulators", "design": {"substrate": "Ba2ZnBi2", "film": "GaP", "fit": 1}, "method": "One abrupt interface between two stoichiometric slabs in vacuum, at 0 K, with the film strained to the substrate. Each crystal was relaxed beforehand in r²SCAN+rVV10 in VASP. The learned potential PET-MAD ranked its faces and endings, and with D3 chose the arrangement, and but for a ferromagnet set the film's thinning and inner displacements and each slab's far face, which DFT holds as they are. r²SCAN+rVV10 in our DFT code (PAW, 480 eV, dipole correction) relaxed up to 6 Å on each side of the interface, and the same atoms of each slab alone, for up to three pairs of endings. The values are those of the pair with the highest work of separation less what its two cuts cost in the potential. Band edges are those of the unstrained bulk crystals in HSE06, plus any spin–orbit shift from r²SCAN in VASP, lined up by the atoms' potentials in each slab's middle, and followed to the interface along any field there.", "check_against_measurements": {"summary": "The valence offsets were compared with published measurements on 103 pairs, whatever face was measured, and the conduction offsets on 40, many of them derived from measured gaps. They were 0.91 and 0.93 eV off (root mean square). Half of the valence offsets were within 0.38 eV, but 19 missed by over 1 eV, and the worst by 3.9 eV. Sorted afterwards, those with a face that is said to be made neutral by a partly filled plane, or with a warning of a field, did no better than predicting no change, and those with a gap of over 6 eV were about 1.2 eV off. The work and the dipole are unchecked. About a fifth of the library was added after this comparison: most of its magnets, ordered alloys and semimetals, every crystal of over 24 atoms, and those with Pr, Nd or a noble gas.", "properties": {"valence offset": {"bar": "missed, with a mean error in a change of 0.92 eV, against a bar of 0.35 and 1.76 for predicting no change", "least_change_taken_as_resolved": "0.95 eV"}, "conduction offset": {"bar": "missed, with a mean error in a change of 0.70 eV, against a bar of 0.35 and 1.42 for predicting no change", "least_change_taken_as_resolved": "0.95 eV"}}}, "warnings": ["Spin–orbit coupling may close or invert Ba₂ZnBi₂'s gap, which these edges don't allow for, so they may be out by a few tenths of an eV.", "Nothing tests whether the two crystals would react, or whether this interface could be grown. Other faces, endings or oxygen contents can give very different values."], "caution": "Some of these results are doubtful; see the notes after them.", "substrate": {"formula": "Ba2ZnBi2", "space_group": "Ibam", "lattice_lengths_A": [7.304, 14.387, 7.094], "face": "(011)", "cells_in_the_ending": 1, "outer_planes_before_relaxing": "BaBi, Zn at 0.9 Å, BaBi at 1.7 Å", "hse06_gap_eV": 0.03, "spin_orbit_coupling_included": true, "bare_ionisation_energy_eV": 3.09, "bare_electron_affinity_eV": 3.05}, "film": {"formula": "GaP", "space_group": "F-43m", "lattice_lengths_A": [5.434, 5.434, 5.434], "face": "(110)", "cells_in_the_ending": 1, "outer_planes_before_relaxing": "GaP, GaP at 1.9 Å", "hse06_gap_eV": 2.21, "spin_orbit_coupling_included": true, "bare_ionisation_energy_eV": 5.64, "bare_electron_affinity_eV": 3.42}, "fit": "6 cells of GaP(110) on 2 of Ba₂ZnBi₂(011), with [1-10] along [100], in 117.2 Å² and 190 atoms; the film is strained by −1.6% and −5.0% in the plane and +1.7% along its normal", "values": {"valence_offset_eV": -1.6, "conduction_offset_eV": 0.58, "work_of_separation_J_per_m2": 0.85, "shortest_distance_across_A": 2.32, "interface_dipole_eV": 0.95, "alignment": "straddling (type I), with the lower conduction edge in Ba₂ZnBi₂ and the higher valence edge in Ba₂ZnBi₂"}, "standard_errors": {}, "definitions": {"valence_offset_eV": "The film's valence edge less the substrate's.", "conduction_offset_eV": "The film's conduction edge less the substrate's.", "work_of_separation_J_per_m2": "The energy to part the interface into two relaxed slabs, with the film still strained.", "shortest_distance_across_A": "The shortest distance between an atom of the substrate and one of the film.", "interface_dipole_eV": "How far joining raises the film's levels against the substrate's, from where a common vacuum level puts them."}, "search": ["the learned potential PET-MAD, with D3's dispersion, relaxed 32 placings, and has a work of separation of 0.88 J/m² for this one", "Ba₂ZnBi₂ ends, before relaxing and in one cell of its face, in BaBi, Zn at 0.9 Å, BaBi at 1.7 Å", "GaP ends, before relaxing and in one cell of its face, in GaP, GaP at 1.9 Å"], "other_endings": [], "bonding": "shortest distance across 2.32 Å (P–Zn, the film's atom first); contacts within 1.17 times their covalent radii and 0.7 Å of both atoms' shortest: P–Zn 1.7 per nm² at 2.32–2.43 Å, Ga–Zn 0.9 per nm² at 2.47 Å, Ga–Bi 1.7 per nm² at 2.69–2.76 Å, P–Ba 3.4 per nm² at 3.05–3.60 Å, Ga–Ba 0.9 per nm² at 3.36 Å", "structure": {"cell_A": [[7.304, 0.0, 0.0], [0.0, 16.041, 0.0], [0.0, 0.0, 56.0]], "symbols": "Bi Ba Zn Ba Bi Bi Ba Zn Ba Bi Bi Ba Zn Ba Bi Bi Ba Zn Ba Bi Bi Ba Zn Ba Bi Bi Ba Zn Ba Bi Bi Ba Zn Ba Bi Bi Ba Zn Ba Bi Bi Ba Zn Ba Bi Bi Ba Zn Ba Bi Bi Ba Zn Ba Bi Bi Ba Zn Ba Bi Bi Ba Zn Ba Bi Bi Ba Zn Ba Bi Ga P Ga P Ga P Ga P Ga P Ga P Ga P Ga P Ga P Ga P Ga P Ga P Ga P Ga P Ga P Ga P Ga P Ga P Ga P Ga P Ga P Ga P Ga P Ga P Ga P Ga P Ga P Ga P Ga P Ga P Ga P Ga P Ga P Ga P Ga P Ga P Ga P Ga P Ga P Ga P Ga P Ga P Ga P Ga P Ga P Ga P Ga P Ga P Ga P Ga P Ga P Ga P Ga P Ga P Ga P Ga P Ga P Ga P Ga P Ga P", "substrate_atoms": 70, "positions_from_the_learned_potential_A": [[5.77, 3.57, 7.54], [2.05, 3.3, 7.83], [6.79, 5.76, 8.55], [5.77, 0.45, 9.27], [2.15, 0.1, 9.4], [1.48, 5.23, 10.74], [5.04, 4.83, 11.03], [7.27, 7.41, 11.7], [1.51, 1.92, 12.45], [5.18, 1.63, 12.6], [5.78, 6.74, 14.03], [2.14, 6.45, 14.18], [3.65, 0.96, 14.9], [5.79, 3.49, 15.63], [2.12, 3.2, 15.78], [5.18, 0.29, 17.21], [5.16, 8.02, 17.36], [3.65, 2.53, 18.09], [1.51, 5.06, 18.81], [5.18, 4.77, 18.96], [2.12, 1.86, 20.39], [5.79, 1.57, 20.54], [3.65, 4.1, 21.27], [5.79, 6.63, 22.0], [2.12, 6.34, 22.14], [5.18, 3.45, 23.57], [1.48, 3.11, 23.69], [3.78, 5.67, 24.47], [4.96, 0.3, 25.43], [5.15, 8.02, 25.07], [2.43, 4.74, 26.76], [6.09, 5.55, 27.18], [2.08, 6.76, 28.47], [0.84, 1.86, 28.24], [4.39, 2.69, 28.45], [2.12, 11.59, 7.54], [5.7, 11.32, 7.83], [3.14, 13.78, 8.55], [2.12, 8.47, 9.27], [5.8, 8.12, 9.4], [5.13, 13.25, 10.74], [1.38, 12.85, 11.03], [3.62, 15.43, 11.7], [5.16, 9.94, 12.45], [1.53, 9.65, 12.6], [2.12, 14.76, 14.03], [5.79, 14.47, 14.18], [0.0, 8.98, 14.9], [2.14, 11.51, 15.63], [5.78, 11.22, 15.78], [1.53, 8.31, 17.21], [1.51, 16.04, 17.36], [0.0, 10.55, 18.09], [5.16, 13.08, 18.81], [1.53, 12.79, 18.96], [5.78, 9.88, 20.39], [2.14, 9.59, 20.54], [0.0, 12.12, 21.27], [2.14, 14.65, 22.0], [5.78, 14.36, 22.14], [1.42, 11.55, 23.65], [5.06, 11.25, 23.68], [7.2, 13.81, 24.54], [1.55, 8.24, 24.99], [1.37, 15.97, 25.38], [5.39, 13.03, 26.71], [1.83, 12.92, 27.23], [6.42, 13.32, 29.17], [4.96, 9.77, 28.02], [1.1, 9.16, 28.14], [5.93, 7.59, 47.82], [4.1, 8.77, 48.46], [4.1, 9.87, 46.36], [5.93, 5.92, 46.24], [5.93, 7.22, 44.29], [4.1, 8.62, 44.34], [4.1, 9.87, 42.37], [5.92, 5.92, 42.37], [5.92, 7.2, 40.41], [4.1, 8.59, 40.41], [4.1, 9.87, 38.46], [5.92, 5.92, 38.46], [5.92, 7.2, 36.5], [4.1, 8.59, 36.5], [4.08, 9.89, 34.61], [5.92, 5.94, 34.49], [5.96, 7.22, 32.5], [4.11, 8.6, 32.64], [4.02, 10.39, 31.24], [5.87, 6.07, 30.42], [5.93, 2.24, 47.82], [4.1, 3.43, 48.46], [4.1, 4.52, 46.36], [5.93, 0.58, 46.24], [5.93, 1.87, 44.29], [4.1, 3.27, 44.34], [4.1, 4.52, 42.37], [5.92, 0.57, 42.37], [5.92, 1.85, 40.41], [4.1, 3.24, 40.41], [4.1, 4.52, 38.46], [5.92, 0.57, 38.46], [5.92, 1.85, 36.5], [4.1, 3.24, 36.5], [4.1, 4.51, 34.54], [5.94, 0.6, 34.54], [5.9, 1.81, 32.52], [4.07, 3.19, 32.59], [4.21, 4.4, 30.61], [5.89, 0.71, 30.42], [5.93, 12.94, 47.82], [4.1, 14.12, 48.46], [4.1, 15.22, 46.36], [5.93, 11.27, 46.24], [5.93, 12.57, 44.29], [4.1, 13.96, 44.34], [4.1, 15.22, 42.37], [5.92, 11.26, 42.37], [5.92, 12.54, 40.41], [4.1, 13.94, 40.41], [4.1, 15.22, 38.46], [5.92, 11.26, 38.46], [5.92, 12.54, 36.5], [4.1, 13.94, 36.5], [4.11, 15.26, 34.6], [5.94, 11.22, 34.6], [5.98, 12.55, 32.71], [4.15, 13.95, 32.68], [4.1, 15.5, 31.0], [6.0, 11.4, 30.65], [2.27, 7.59, 47.82], [0.45, 8.77, 48.46], [0.45, 9.87, 46.36], [2.28, 5.92, 46.24], [2.28, 7.22, 44.29], [0.45, 8.62, 44.34], [0.45, 9.87, 42.37], [2.27, 5.92, 42.37], [2.27, 7.2, 40.41], [0.45, 8.59, 40.41], [0.45, 9.87, 38.46], [2.27, 5.92, 38.46], [2.27, 7.2, 36.5], [0.45, 8.59, 36.5], [0.48, 9.85, 34.54], [2.28, 5.92, 34.53], [2.29, 7.19, 32.56], [0.49, 8.62, 32.54], [0.59, 10.0, 30.65], [2.39, 5.87, 30.59], [2.27, 2.24, 47.82], [0.45, 3.43, 48.46], [0.45, 4.52, 46.36], [2.28, 0.58, 46.24], [2.28, 1.87, 44.29], [0.45, 3.27, 44.34], [0.45, 4.52, 42.37], [2.27, 0.57, 42.37], [2.27, 1.85, 40.41], [0.45, 3.24, 40.41], [0.45, 4.52, 38.46], [2.27, 0.57, 38.46], [2.27, 1.85, 36.5], [0.45, 3.24, 36.5], [0.44, 4.53, 34.56], [2.27, 0.6, 34.54], [2.24, 1.76, 32.51], [0.43, 3.21, 32.58], [0.4, 4.89, 31.03], [2.13, 0.41, 30.55], [2.27, 12.94, 47.82], [0.45, 14.12, 48.46], [0.45, 15.22, 46.36], [2.28, 11.27, 46.24], [2.28, 12.57, 44.29], [0.45, 13.96, 44.34], [0.45, 15.22, 42.37], [2.27, 11.26, 42.37], [2.27, 12.54, 40.41], [0.45, 13.94, 40.41], [0.45, 15.22, 38.46], [2.27, 11.26, 38.46], [2.27, 12.54, 36.5], [0.45, 13.94, 36.5], [0.45, 15.26, 34.6], [2.27, 11.29, 34.53], [2.25, 12.65, 32.61], [0.41, 14.0, 32.67], [0.28, 14.99, 30.55], [2.29, 11.61, 30.5]], "relaxed_positions_A": [[5.77, 3.57, 7.54], [2.05, 3.3, 7.83], [6.79, 5.76, 8.55], [5.77, 0.45, 9.27], [2.15, 0.1, 9.4], [1.48, 5.23, 10.74], [5.04, 4.83, 11.03], [7.27, 7.41, 11.7], [1.51, 1.92, 12.45], [5.18, 1.63, 12.6], [5.78, 6.74, 14.03], [2.14, 6.45, 14.18], [3.65, 0.96, 14.9], [5.79, 3.49, 15.63], [2.12, 3.2, 15.78], [5.18, 0.29, 17.21], [5.16, 8.02, 17.36], [3.65, 2.53, 18.09], [1.51, 5.06, 18.81], [5.18, 4.77, 18.96], [2.12, 1.86, 20.39], [5.79, 1.57, 20.54], [3.65, 4.1, 21.27], [5.79, 6.63, 22.0], [2.12, 6.34, 22.14], [5.18, 3.43, 23.63], [1.49, 3.12, 23.66], [3.75, 5.69, 24.44], [4.98, 0.24, 25.35], [5.1, 8.06, 25.05], [2.4, 4.76, 26.76], [6.04, 5.52, 27.08], [2.02, 6.78, 28.49], [0.77, 1.84, 28.21], [4.23, 2.72, 28.36], [2.12, 11.59, 7.54], [5.7, 11.32, 7.83], [3.14, 13.78, 8.55], [2.12, 8.47, 9.27], [5.8, 8.12, 9.4], [5.13, 13.25, 10.74], [1.38, 12.85, 11.03], [3.62, 15.43, 11.7], [5.16, 9.94, 12.45], [1.53, 9.65, 12.6], [2.12, 14.76, 14.03], [5.79, 14.47, 14.18], [0.0, 8.98, 14.9], [2.14, 11.51, 15.63], [5.78, 11.22, 15.78], [1.53, 8.31, 17.21], [1.51, 16.04, 17.36], [0.0, 10.55, 18.09], [5.16, 13.08, 18.81], [1.53, 12.79, 18.96], [5.78, 9.88, 20.39], [2.14, 9.59, 20.54], [0.0, 12.12, 21.27], [2.14, 14.65, 22.0], [5.78, 14.36, 22.14], [1.45, 11.54, 23.67], [5.09, 11.24, 23.65], [7.21, 13.8, 24.52], [1.52, 8.24, 24.97], [1.38, 16.0, 25.36], [5.42, 12.99, 26.72], [1.84, 12.94, 27.19], [6.43, 13.28, 29.16], [4.87, 9.74, 28.05], [1.03, 9.17, 28.11], [5.94, 7.57, 47.85], [4.12, 8.75, 48.49], [4.12, 9.85, 46.38], [5.95, 5.9, 46.26], [5.94, 7.2, 44.31], [4.12, 8.6, 44.36], [4.12, 9.85, 42.39], [5.94, 5.9, 42.39], [5.94, 7.18, 40.44], [4.12, 8.57, 40.44], [4.12, 9.85, 38.48], [5.94, 5.9, 38.48], [5.94, 7.18, 36.53], [4.12, 8.57, 36.53], [4.1, 9.86, 34.62], [5.93, 5.92, 34.51], [5.97, 7.19, 32.49], [4.12, 8.59, 32.64], [4.06, 10.4, 31.24], [5.86, 6.04, 30.4], [5.94, 2.22, 47.85], [4.12, 3.41, 48.49], [4.12, 4.51, 46.38], [5.95, 0.56, 46.26], [5.94, 1.85, 44.31], [4.12, 3.25, 44.36], [4.12, 4.51, 42.39], [5.94, 0.55, 42.39], [5.94, 1.83, 40.44], [4.12, 3.22, 40.44], [4.12, 4.51, 38.48], [5.94, 0.55, 38.48], [5.94, 1.83, 36.53], [4.12, 3.22, 36.53], [4.11, 4.48, 34.53], [5.95, 0.58, 34.57], [5.91, 1.77, 32.54], [4.09, 3.17, 32.57], [4.2, 4.38, 30.57], [5.95, 0.66, 30.46], [5.94, 12.92, 47.85], [4.12, 14.1, 48.49], [4.12, 15.2, 46.38], [5.95, 11.25, 46.26], [5.94, 12.55, 44.31], [4.12, 13.94, 44.36], [4.12, 15.2, 42.39], [5.94, 11.24, 42.39], [5.94, 12.53, 40.44], [4.12, 13.92, 40.44], [4.12, 15.2, 38.48], [5.94, 11.24, 38.48], [5.94, 12.53, 36.53], [4.12, 13.92, 36.53], [4.12, 15.25, 34.62], [5.95, 11.21, 34.61], [6.0, 12.53, 32.72], [4.16, 13.94, 32.69], [4.12, 15.49, 30.99], [6.03, 11.4, 30.65], [2.29, 7.57, 47.85], [0.47, 8.75, 48.49], [0.47, 9.85, 46.38], [2.3, 5.9, 46.26], [2.29, 7.2, 44.31], [0.47, 8.6, 44.36], [0.46, 9.85, 42.39], [2.29, 5.9, 42.39], [2.29, 7.18, 40.44], [0.46, 8.57, 40.44], [0.46, 9.85, 38.48], [2.29, 5.9, 38.48], [2.29, 7.18, 36.53], [0.46, 8.57, 36.53], [0.48, 9.83, 34.55], [2.3, 5.9, 34.55], [2.29, 7.17, 32.57], [0.5, 8.61, 32.54], [0.63, 10.0, 30.64], [2.39, 5.88, 30.6], [2.29, 2.22, 47.85], [0.47, 3.41, 48.49], [0.47, 4.51, 46.38], [2.3, 0.56, 46.26], [2.29, 1.85, 44.31], [0.47, 3.25, 44.36], [0.46, 4.51, 42.39], [2.29, 0.55, 42.39], [2.29, 1.83, 40.44], [0.46, 3.22, 40.44], [0.46, 4.51, 38.48], [2.29, 0.55, 38.48], [2.29, 1.83, 36.53], [0.46, 3.22, 36.53], [0.46, 4.51, 34.57], [2.28, 0.58, 34.56], [2.26, 1.74, 32.49], [0.44, 3.19, 32.6], [0.4, 4.87, 31.02], [2.14, 0.4, 30.52], [2.29, 12.92, 47.85], [0.47, 14.1, 48.49], [0.47, 15.2, 46.38], [2.3, 11.25, 46.26], [2.29, 12.55, 44.31], [0.47, 13.94, 44.36], [0.46, 15.2, 42.39], [2.29, 11.24, 42.39], [2.29, 12.53, 40.44], [0.46, 13.92, 40.44], [0.46, 15.2, 38.48], [2.29, 11.24, 38.48], [2.29, 12.53, 36.53], [0.46, 13.92, 36.53], [0.47, 15.23, 34.61], [2.28, 11.27, 34.55], [2.28, 12.62, 32.61], [0.44, 13.98, 32.68], [0.31, 14.95, 30.54], [2.32, 11.6, 30.49]], "largest_force_eV_per_A": 0.016}, "notes_on_the_results": {"known_limit": "The crystals have begun to react or mix, which the values include, where atoms have lost at least half of their shortest bonds to their own crystal and are bonded to the other: 1 Bi of Ba₂ZnBi₂ (from Zn to Ga) and 1 Zn of Ba₂ZnBi₂ (from Bi to P). Our DFT code often warns that a k-mesh, which is shifted off Γ, lacks the crystal's symmetry. For 107 bulk crystals with that warning, the HSE06 gaps were within 0.1 eV of VASP's. Its effect on the slabs is untested.", "warnings": ["The interface has rearranged, moving an atom of Zn in Ba₂ZnBi₂ by 2.6 Å. The work includes that, and another search could end elsewhere."]}, "run_times": ["structure search with the learned potential PET-MAD and D3 (190 atoms): 344 s on 16 vCPUs (AMD EPYC).", "r²SCAN+rVV10 potentials and edges of a bulk crystal in our DFT code, 2 runs (2 to 10 atoms): 3 to 13 s each on 16 vCPUs (AMD EPYC).", "HSE06 band edges of a bulk crystal in our DFT code, 2 runs (2 to 10 atoms): 8 to 21 s each on 16 vCPUs (AMD EPYC, Intel Xeon).", "r²SCAN+rVV10 relaxation of a slab in our DFT code, 3 runs (70 to 190 atoms): 88 to 652 s each on 16 vCPUs (AMD EPYC, Intel Xeon).", "r²SCAN+rVV10 single point of a slab in our DFT code (190 atoms): 194 s on 60 vCPUs (Intel Xeon).", "r²SCAN+rVV10 single point of a slab in our DFT code, 2 runs (70 to 120 atoms): 74 to 173 s each on 16 vCPUs (AMD EPYC, Intel Xeon)."]}